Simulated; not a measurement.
{"formula": "Pd3CuAl4", "space_group": "R3", "property": "Bader charges", "method": {"name": "r²SCAN, with Bader's analysis of the density", "program": "our DFT code", "known_error": "In our tests on over 100 crystals, our DFT code's and VASP's mean charges of an element differed by 0.01 e in the median, and by about 0.3 e at most, in perchlorates, where our DFT code's match a calculation with all the electrons."}, "notes": ["Sites are numbered by element in the order of the structure's list, and are given only where an element's atoms differ by 0.05 e or more.", "A Bader charge is not an oxidation state: in a salt it's usually smaller, and in an alloy it also counts how the atoms share the space.", "Our own script averages the atoms' charges, and gives any maximum of the density on a bond between two like atoms of a non-metal or metalloid to those atoms.", "Electrons between the atoms, as in an electride, count as an atom's unless the density has a maximum there."], "caution": "The crystal's structure or ground state is in some doubt; see the notes after the results.", "values": {"mean_charges_e": {"Pd": -2.03, "Cu": -0.94, "Al": 1.76}, "charges_of_unlike_sites_e": {"Al1": 1.81, "Al2": 1.74}, "mean_basin_volumes_Å3": {"Pd": 22.9, "Cu": 16.5, "Al": 7.0}}, "structure": {"cell": {"a": 6.843, "c": 8.37}, "sites": [["Pd", "9b", 0.0304, 0.7607, 0], ["Cu", "3a", 0, 0, 0.5312], ["Al", "3a", 0, 0, 0.2285], ["Al", "9b", 0.1024, 0.3969, 0.4348]], "relaxed_in": "r²SCAN", "starting_structure": "a guess, made by putting other elements into another crystal's structure, and relaxing or resizing it with learned potentials"}, "ground_state": {"method": "r²SCAN", "program": "our DFT code", "energy_above_hull_meV_per_atom": 0, "magnetic_order": "none"}, "notes_on_the_results": {"notes": ["The remaining notes are on the crystal's structure and ground state.", "Learned potentials relaxed some other structures of this formula and put them higher, and DFT didn't calculate them, so one may still be lower."]}, "run_times": {"this_property": ["Our DFT code, r²SCAN single point with Bader charges (8 atoms, 864 k-points): 51 s on 4 vCPUs (AMD EPYC)."]}}